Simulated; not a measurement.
{"formula": "CsMgAsO4", "space_group": "R-3", "property": "band gap", "method": {"name": "HSE06, without phonons or spin–orbit coupling, but for the values that name the coupling", "program": "dft", "known_error": "In our tests on crystals other than halides to which it gave 4 to 6 eV, HSE06 missed 14 measured band gaps by 0.4 eV on average, nearly always too narrow, and 28 edges of absorption by as much, either way."}, "notes": ["HSE06's band edges were sought on its k-mesh, at points where the ground state's bands lie at or near their edges, and where its own levels pointed to a narrower gap. So a place that symmetry doesn't fix is usually taken from those bands, and is only rough.", "Coordinates of k are in the reciprocal axes of the conventional cell."], "structure": {"cell": {"a": 5.099, "c": 31.198}, "sites": [["Cs", "6c", 0, 0, 0.2105], ["Mg", "6c", 0, 0, 0.3351], ["As", "6c", 0, 0, 0.0548], ["O", "6c", 0, 0, 0.1084], ["O", "18f", 0.0057, 0.3206, 0.9627]], "relaxed_in": "r²SCAN", "starting_structure": "a guess, made by putting other elements into another crystal's structure, and relaxing or resizing it with learned potentials"}, "values": {"band_gap_eV": 5.63, "gap_type": "indirect", "valence_top_at": "near k = (0.23, 0.34, 0.77)", "conduction_bottom_at": "Γ", "least_direct_gap_eV": 5.71, "least_direct_gap_at": "Γ", "band_gap_with_spin_orbit_eV": 5.62}, "ground_state": {"method": "r²SCAN", "program": "dft", "energy_above_hull_meV_per_atom": 0, "band_gap_eV": 4.54, "magnetic_order": "none"}, "notes_on_the_results": {"notes": ["The gap with spin–orbit coupling is HSE06's, less the 0.01 eV that the coupling takes from the gap in r²SCAN on this structure."]}, "run_times": {"this_property": ["HSE06 single point with band energies (14 atoms, 25 k-points, bands at 4 k-points): 12 s on 16 vCPUs (Intel Xeon).", "r²SCAN+SOC single point with band energies (14 atoms, 49 k-points, with a search for the band edges over many further k-points): 11 s on 16 vCPUs (Intel Xeon).", "Together these used 6.1 vCPU-minutes.", "Of these, the runs added for a study of the band edges with spin–orbit coupling (methods run: r²SCAN+SOC) used 2.9 vCPU-minutes.", "A calculation may also rest on runs that weren't added for it."]}}